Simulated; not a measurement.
{"reaction": "WOF4 + AlH3 → WH(O)F3 + AlH2F", "what": "Exchange of ligands in the gas: F on W changes places with H on the Al of AlH3.", "about": "One reaction of two uncharged molecules in the gas. The first is a precursor for atomic layer or chemical vapour deposition, a fragment of one or the product of its earlier exchanges, and the other a co-reactant, etchant, by-product or radical that it may meet. Such reactions run where doses overlap, and are only analogues of those on a surface. The reaction was listed by rule, so the same pair may react faster in another way, and its molecules may never have been made. Each is taken as a monomer, though some, such as BH3 and many of Al's, dimerise. Formulas show which atoms are joined, and no multiple bonds.", "method": {"program": "PySCF 2.15.1, in Gaussian basis sets with density fitting. Elements beyond Kr have scalar-relativistic core potentials, and lighter ones no relativity.", "search": "The learned potential OrbMol-v2 searched each molecule's shapes, conformers and spins. It sought the path from random guesses with the bonds half made, and by drawing the free molecules together, and followed each saddle down on both sides. Isomers of one complex are taken to interconvert freely.", "structures": "The lowest few forms of each molecule and the lowest path's saddles were relaxed in ωB97X-D3(BJ), in def2-TZVP with def2-SVP on C and H. So were that path's intermediates, and the reactants' complex and the deepest one where the potential binds them by over 34 kJ/mol, in one whole spin. That functional also gave the harmonic vibrations (by finite differences), the dipoles, the Mayer bond orders and the Hirshfeld charges, whose free atoms are spherical, spin-restricted Hartree–Fock ones. A structure that is marked as repeated is ωB97X-V's instead, as are its vibrations.", "energies": "Single points on those structures in def2-TZVPD, with no counterpoise correction. ωB97M-V is the main method, and each molecule has the spin that is lowest in it. Open shells are unrestricted, and so is a singlet saddle, pair's complex or molecule with a partly filled d shell, where ωB97X-D3(BJ) finds that lower. Those states were tested for stability only in that functional, from which the others start. The d⁰ molecules of Cr, Ru and Os were tested too, unless a doubt says otherwise, but are taken as open shells only where all four functionals prefer that by 8 kJ/mol or more, since exact exchange favours it. Other singlet molecules are restricted and untested. r²SCAN has no exact exchange, and usually puts barriers too low. Spin–orbit coupling is left out, but for the levels of free O, OH and halogen atoms, which are from separate first-order PBE0 runs in our DFT code.", "CCSD(T)": "On restricted Hartree–Fock orbitals with a frozen core, in def2-TZVPP, plus MP2's change on going to def2-QZVPP. It isn't extrapolated to a complete basis. Transition metals' outer s and p shells, and the d shells of Ga to Br and In to I, are correlated in these valence bases with no counterpoise correction, which overbinds their saddles and complexes (by up to 26 kJ/mol, or 39%, in a few tests in MP2).", "thermal_terms": "Ideal gases at 1 bar, of rigid rotors with unscaled harmonic vibrations, each in one conformer. The entropy of modes under about 100 cm⁻¹ is damped by Grimme's formula. All the methods share these terms.", "rates": "Transition-state theory from the free reactants over each saddle, with Eckart's tunnelling. That is in series with their meeting, as hard spheres 5 Å across, and with the products' parting, by detailed balance with such a meeting (or for a single product, with its falling apart at kT/h). They're forward rates, in the limit of high pressure, with any complex in a steady state. An error of 10 kJ/mol changes one eightfold at 300 °C. The shared entropies' error can be tenfold too, and isn't in the spread.", "starts": "The second search also started from like pairs' saddles."}, "known_errors": ["Against measurements on small molecules, ωB97M-V missed three of our five marks. Its reaction enthalpies are off by 7 kJ/mol on average (8%) in 27 cases with no transition metal, which passed, and by 20 (24%) in 14 with one, which missed. Its 16 rates of abstraction are off threefold on average, which passed. Its 12 other rates are off twentyfold, and their changes between like cases by 106%, which missed. The worst are its only two of transition metals: Ti(NMe2)4 with NH3 is ten million times too slow, for no known reason, and Fe(CO)4 with H2, which changes spin, 20,000 times too fast. Its 20 activation energies are off by 7 kJ/mol (42%), which missed. In that order CCSD(T), which lacks that Ti case, is off by 6%, 16%, elevenfold, eightfold and 21%. Four more cases have no calculated rate. Nearly all the rates are of silanes and germanes, and none is of Mo, W, Ru, Rh or Ir, nor of an exchange between centres, a silylation, an addition to an oxo or a transfer of O.", "In 47 random cases with a rate, most of them small, a separate search from other random starts gave one over ten times higher in 1 (2%), by 300,000 times, and over ten times lower in 2.", "DFT refines only the potential's lowest saddle for a stage, unless that fails. "], "molecules": {"WOF4": {"spin": "singlet", "reacting_bonds": ["W–F 1.85 Å, order 1.02"], "charges_e": ["W +1.01"], "dipole_D": 0.39, "symmetry_number": 4}, "AlH3": {"spin": "singlet", "reacting_bonds": ["Al–H 1.59 Å, order 0.95"], "charges_e": ["Al +0.49"], "dipole_D": 0.0, "symmetry_number": 6}, "WH(O)F3": {"spin": "singlet", "reacting_bonds": ["W–H 1.71 Å, order 0.94"], "charges_e": ["W +0.90"], "dipole_D": 0.6, "symmetry_number": 1}, "AlH2F": {"spin": "singlet", "reacting_bonds": ["Al–F 1.66 Å, order 1.08"], "charges_e": ["Al +0.61"], "dipole_D": 1.37, "symmetry_number": 2}}, "reaction_enthalpy_at_298_K_kJ_mol": {"ωB97M-V": -56.8, "PW6B95-D3(BJ)": -54.9, "PBE0-D3(BJ)": -52.1, "r²SCAN-D4": -44.1, "CCSD(T)": -59.8, "range": "15.7 kJ/mol, 29% of their mean size", "signs": "agree"}, "of_which_zero_point_kJ_mol": 5.8, "reaction_entropy_at_298_K_J_mol_K": 29.0, "ωB97M-V_reaction_free_energy_at_1_bar_kJ_mol": {"100 °C": -67.8, "200 °C": -70.7, "300 °C": -73.5, "400 °C": -76.4}, "paths": [{"whole_spin": "singlet", "tries": 130, "path": "The lowest that one search found. A lower one may exist.", "another_search": "Those tries were in two searches, and the other's path is 0.0 powers of ten slower at 300 °C in ωB97M-V.", "stages": [{"no_barrier": "On the potential the free reactants can fall together into an intermediate with both the old and the new bonds with no barrier. ωB97X-D3(BJ) single points at 23 places on that approach, from +0 to -126 kJ/mol over those molecules in their lowest spins, show none over 4 kJ/mol, though one between two of them wouldn't show, and that functional and basis tend to bind more than ωB97M-V does."}, {"repeated": "So it was repeated in ωB97X-V, which gave any structure and vibrations here. ", "saddle_between": "an intermediate with both the old and the new bonds and the products' complex, by descents in DFT", "imaginary_mode_cm-1": "162i", "enthalpy_over_the_free_reactants_at_298_K_kJ_mol": {"ωB97M-V": -109.9, "PW6B95-D3(BJ)": -108.9, "PBE0-D3(BJ)": -100.2, "r²SCAN-D4": -99.6, "CCSD(T)": -112.1, "range": "12.5 kJ/mol, 12% of their mean size", "signs": "agree"}, "of_which_zero_point_kJ_mol": 10.9, "entropy_at_298_K_J_mol_K": -138.7, "parting": ["W–F 2.33 Å, order 0.19", "Al–H 2.37 Å, order 0.10"], "forming": ["W–H 1.75 Å, order 0.84", "Al–F 1.72 Å, order 0.81"], "charge_on_the_first_reactants_atoms_e": -0.16, "structure_Å": "W 0.00 0.00 0.00; F 1.50 1.14 -0.08; F -1.58 -0.70 -0.61; F 0.35 0.37 -2.28; F 1.05 -1.46 -0.46; O -0.27 0.02 1.65; Al 0.55 2.08 -2.37; H -0.72 1.53 -0.45; H -0.77 2.88 -2.67; H 2.03 2.58 -2.53"}]}], "rates": {"°C": [100, 200, 300, 400], "log10_rate_constant_cm3_per_molecule_and_s": {"ωB97M-V": [-9.4, -9.3, -9.3, -9.2], "PW6B95-D3(BJ)": [-9.4, -9.3, -9.3, -9.2], "PBE0-D3(BJ)": [-9.4, -9.3, -9.3, -9.2], "r²SCAN-D4": [-9.4, -9.3, -9.3, -9.2], "CCSD(T)": [-9.4, -9.3, -9.3, -9.2], "range": [0.0, 0.0, 0.0, 0.0]}, "ωB97M-V_log10_chance_per_collision": [0.0, 0.0, 0.0, 0.0], "ωB97M-V_limited_at_300_°C_by": "the reactants' meeting, so this is only a ceiling, and the need to line up can make the real rate far lower", "ωB97M-V_tunnelling_factor_at_the_highest_saddle": [1.0, 1.0, 1.0, 1.0]}, "doubts": ["Some of these results are doubtful; see the notes after them."], "notes_on_the_results": {"doubts": ["Its highest saddle lies below the free reactants in electronic energy, where transition-state theory overstates the rate.", "At 100 °C and 1 bar a complex's free energy in ωB97M-V is 77 kJ/mol under both the free reactants' and the products'. So once collisions have cooled it the pair can be held there, and the products may come far more slowly than this rate, which counts only free reactants."]}, "run_times": ["search over shapes, conformers and spins, with the learned potential OrbMol-v2, 4 runs (4 to 6 atoms): 10 to 19 s each on 4 vCPUs (AMD EPYC, Intel Xeon).", "ωB97X-D3(BJ) relaxations and vibrations, and single points in four functionals, in PySCF, 2 runs (6 atoms): 139 to 185 s each on 8 vCPUs (AMD EPYC, Intel Xeon).", "ωB97X-D3(BJ) relaxations and vibrations, and single points in four functionals, in PySCF, 2 runs (4 atoms): 15 to 22 s each on 4 vCPUs (AMD EPYC).", "search for a reaction's path, with the learned potential OrbMol-v2, 2 runs (10 atoms): 186 to 204 s each on 16 vCPUs (Intel Xeon).", "ωB97X-D3(BJ) single points along a path, and a saddle search from its top, in PySCF (10 atoms): 1,900 s on 8 vCPUs (Intel Xeon).", "ωB97X-V single points along a path, in PySCF (10 atoms): 231 s on 32 vCPUs (AMD EPYC).", "ωB97X-D3(BJ) saddle search and vibrations, and single points in four functionals, in PySCF, 2 runs (10 atoms): 1,220 to 1,591 s each on 8 vCPUs (AMD EPYC, Intel Xeon).", "ωB97X-D3(BJ) relaxation of a complex, its vibrations, and single points in four functionals, in PySCF, 6 runs (10 atoms): 598 to 731 s each on 8 vCPUs (AMD EPYC, Intel Xeon).", "ωB97X-V relaxation of a complex, its vibrations, and single points in four functionals, in PySCF, 4 runs (10 atoms): 415 to 670 s each on 32 vCPUs (AMD EPYC).", "CCSD(T) in a triple-zeta basis, and MP2 in that and a quadruple-zeta one, in PySCF, 2 runs (10 atoms): 907 to 1,651 s each on 16 vCPUs (AMD EPYC, Intel Xeon).", "ωB97X-D3(BJ) single points along a path, in PySCF (10 atoms): 214 s on 8 vCPUs (AMD EPYC).", "ωB97X-V saddle search and vibrations, and single points in four functionals, in PySCF (10 atoms): 1,239 s on 32 vCPUs (Intel Xeon).", "CCSD(T) in a triple-zeta basis, and MP2 in that and a quadruple-zeta one, in PySCF, 2 runs (6 atoms): 277 to 486 s each on 8 vCPUs (AMD EPYC).", "CCSD(T) in a triple-zeta basis, and MP2 in that and a quadruple-zeta one, in PySCF, 2 runs (4 atoms): 7 to 49 s each on 4 vCPUs (AMD EPYC)."]}